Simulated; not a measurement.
{"material": "Pa-3 SrN₂O₆(100) on Pnma CaH₂(100)", "family": "junctions of semiconductors and insulators", "design": {"substrate": "CaH2", "film": "SrN2O6", "fit": 1}, "method": "One abrupt interface between two stoichiometric slabs in vacuum, at 0 K, with the film strained to the substrate. Indices are on the axes of each space group's standard setting. Each crystal was relaxed beforehand in r²SCAN+rVV10 in VASP. The learned potential PET-MAD ranked its faces and endings, and with D3 chose the arrangement, and but for magnetic metals and some other magnets set the film's thinning and inner displacements and each slab's far face, which DFT holds as they are. r²SCAN+rVV10 in our DFT code (PAW, 480 eV, dipole correction) relaxed up to 6 Å on each side of the interface, and the same atoms of each slab alone, for up to three pairs of endings. The values are those of the pair with the highest work of separation less the cost of its two cuts, which is the potential's less what the bare slabs gain in DFT. Band edges are those of the unstrained bulk crystals in HSE06, plus any spin–orbit shift from r²SCAN in VASP, lined up by the atoms' potentials in each slab's middle, and followed to the interface along any field there.", "check_against_measurements": {"summary": "The valence offsets were compared with published measurements on 103 pairs, whatever face was measured, and the conduction offsets on 40, many of them derived from measured gaps. They were 0.91 and 0.93 eV off (root mean square). Half of the valence offsets were within 0.38 eV, but 19 missed by over 1 eV, and the worst by 3.9 eV. Sorted afterwards, those with a face that is said to be made neutral by a partly filled plane, or with a warning of a field, did no better than predicting no change, and those with a gap of over 6 eV were about 1.2 eV off. The work and the dipole are unchecked. About a fifth of the library was added after this comparison: most of its magnets, ordered alloys and semimetals, every crystal of over 24 atoms, and those with Pr, Nd or a noble gas.", "properties": {"valence offset": {"bar": "missed, with a mean error in a change of 0.92 eV, against a bar of 0.35 and 1.76 for predicting no change", "least_change_taken_as_resolved": "0.95 eV"}, "conduction offset": {"bar": "missed, with a mean error in a change of 0.70 eV, against a bar of 0.35 and 1.42 for predicting no change", "least_change_taken_as_resolved": "0.95 eV"}}}, "warnings": ["Only those faces of SrN₂O₆ that have small cells were tried, so it may have one of lower energy.", "Nothing tests how far the two crystals would react in time, or whether this interface could be grown. Other faces, endings or oxygen contents can give very different values."], "caution": "Some of these results are doubtful; see the notes after them.", "substrate": {"formula": "CaH2", "space_group": "Pnma", "lattice_lengths_A": [5.885, 3.543, 6.763], "face": "(100)", "cells_in_the_ending": 1, "outer_planes_before_relaxing": "H, H at 0.7 Å, Ca₂ at 1.3 Å, H at 1.9 Å", "on_the_relaxed_bare_face": "each element's outermost atom lies at a depth of 0.0 Å for H and 0.8 Å for Ca", "hse06_gap_eV": 4.13, "r2scan_rvv10_gap_without_spin_orbit_coupling_eV": 3.54, "spin_orbit_coupling_included": false, "bare_ionisation_energy_eV": 5.91, "bare_electron_affinity_eV": 1.79}, "film": {"formula": "SrN2O6", "space_group": "Pa-3", "lattice_lengths_A": [7.684, 7.684, 7.684], "face": "(100)", "cells_in_the_ending": 1, "outer_planes_before_relaxing": "O₄, N₂ at 0.5 Å, Sr₂O₂ at 1.7 Å, O₂ at 1.9 Å", "on_the_relaxed_bare_face": "each element's outermost atom lies at a depth of 0.0 Å for O, 0.6 Å for N and 1.9 Å for Sr", "note": "The lattice lengths are the unstrained crystal's, and the bare levels the strained film's.", "hse06_gap_eV": 5.78, "r2scan_rvv10_gap_without_spin_orbit_coupling_eV": 4.31, "spin_orbit_coupling_included": true, "bare_ionisation_energy_eV": 9.67, "bare_electron_affinity_eV": 3.89}, "fit": "2 cells of SrN₂O₆(100) on 5 of CaH₂(100), with [010] along [011], in 119.8 Å² and 390 atoms; the film is strained by +3.1% and −1.6% in the plane and +0.8% along its normal", "values": {"valence_offset_eV": -3.64, "conduction_offset_eV": -1.99, "work_of_separation_J_per_m2": 0.49, "shortest_distance_across_A": 2.38, "interface_dipole_eV": 0.11, "alignment": "staggered (type II), with the lower conduction edge in SrN₂O₆ and the higher valence edge in CaH₂"}, "standard_errors": {}, "definitions": {"valence_offset_eV": "The film's valence edge less the substrate's.", "conduction_offset_eV": "The film's conduction edge less the substrate's.", "work_of_separation_J_per_m2": "The energy to part the interface into two relaxed slabs, with the film still strained.", "shortest_distance_across_A": "The shortest distance between an atom of the substrate and one of the film.", "interface_dipole_eV": "How far joining raises the film's levels against the substrate's, from where a common vacuum level puts them."}, "search": ["the learned potential PET-MAD, with D3's dispersion, relaxed 32 placings, and has a work of separation of 0.69 J/m² for this one", "CaH₂ ends, before relaxing and in one cell of its face, in H, H at 0.7 Å, Ca₂ at 1.3 Å, H at 1.9 Å", "SrN₂O₆ ends, before relaxing and in one cell of its face, in O₄, N₂ at 0.5 Å, Sr₂O₂ at 1.7 Å, O₂ at 1.9 Å"], "other_endings": [], "bonding": "shortest distance across 2.38 Å (N–H, the film's atom first); contacts within 1.17 times their covalent radii and 0.7 Å of both atoms' shortest: O–Ca 9.2 per nm² at 2.46–2.81 Å, Sr–H 3.3 per nm² at 2.47–2.62 Å", "structure": {"cell_A": [[3.543, 6.763, 0.0], [-14.171, 6.763, 0.0], [0.0, 0.0, 53.76]], "symbols": "H H Ca Ca H H H H Ca Ca H H H H Ca Ca H H H H Ca Ca H H H H Ca Ca H H H H Ca Ca H H H H Ca Ca H H H H Ca Ca H H H H Ca Ca H H H H Ca Ca H H H H Ca Ca H H H H Ca Ca H H H H Ca Ca H H H H Ca Ca H H H H Ca Ca H H H H Ca Ca H H H H Ca Ca H H H H Ca Ca H H H H Ca Ca H H H H Ca Ca H H H H Ca Ca H H H H Ca Ca H H H H Ca Ca H H H H Ca Ca H H H H Ca Ca H H H H Ca Ca H H H H Ca Ca H H H H Ca Ca H H H H Ca Ca H H H H Ca Ca H H H H Ca Ca H H H H Ca Ca H H H H Ca Ca H H H H Ca Ca H H H H Ca Ca H H O O O O N N O O Sr Sr O O N N O O O O O O O O N N O O Sr Sr O O N N O O O O O O O O N N O O Sr Sr O O N N O O O O O O O O N N O O Sr Sr O O N N O O O O O O O O N N O O Sr Sr O O N N O O O O O O O O N N O O Sr Sr O O N N O O O O O O O O N N O O Sr Sr O O N N O O O O O O O O N N O O Sr Sr O O N N O O O O O O O O N N O O Sr Sr O O N N O O O O O O O O N N O O Sr Sr O O N N O O O O", "substrate_atoms": 210, "positions_from_the_learned_potential_A": [[-11.51, 5.53, 7.03], [-7.97, 9.54, 7.26], [-9.74, 10.99, 7.87], [-7.97, 7.48, 8.21], [-13.29, 6.34, 8.76], [-9.74, 8.96, 9.35], [-7.97, 11.36, 9.7], [-7.97, 7.25, 10.43], [-9.74, 12.75, 10.96], [-7.97, 9.4, 11.05], [-9.74, 10.62, 11.65], [-9.74, 7.95, 12.31], [-11.51, 5.57, 12.63], [-7.97, 9.66, 13.32], [-9.74, 10.9, 13.88], [-7.97, 7.52, 14.0], [-9.74, 13.04, 14.57], [-9.74, 8.96, 15.26], [-7.97, 11.33, 15.57], [-7.97, 7.25, 16.26], [-9.74, 12.77, 16.82], [-7.97, 9.39, 16.95], [-9.74, 10.63, 17.51], [-9.74, 7.95, 18.2], [-11.51, 5.57, 18.52], [-7.97, 9.66, 19.2], [-9.74, 10.9, 19.77], [-7.97, 7.52, 19.89], [-9.74, 13.04, 20.45], [-9.74, 8.96, 21.14], [-7.97, 11.33, 21.46], [-7.94, 7.27, 22.11], [-9.74, 12.8, 22.83], [-7.97, 9.42, 22.84], [-9.75, 10.65, 23.41], [-9.72, 8.07, 23.97], [-11.38, 5.53, 24.24], [-7.95, 9.69, 25.07], [-9.76, 10.79, 25.69], [-7.89, 7.57, 25.81], [-9.72, 12.97, 25.52], [-9.83, 8.76, 26.89], [-7.97, 5.53, 7.03], [-4.43, 9.54, 7.26], [-6.2, 10.99, 7.87], [-4.43, 7.48, 8.21], [-9.74, 6.34, 8.76], [-6.2, 8.96, 9.35], [-7.97, 4.6, 9.7], [-4.43, 7.25, 10.43], [-9.74, 5.99, 10.96], [-4.43, 9.4, 11.05], [-6.2, 10.62, 11.65], [-6.2, 7.95, 12.31], [-7.97, 5.57, 12.63], [-4.43, 9.66, 13.32], [-6.2, 10.9, 13.88], [-4.43, 7.52, 14.0], [-9.74, 6.28, 14.57], [-6.2, 8.96, 15.26], [-7.97, 4.57, 15.57], [-4.43, 7.25, 16.26], [-9.74, 6.0, 16.82], [-4.43, 9.39, 16.95], [-6.2, 10.63, 17.51], [-6.2, 7.95, 18.2], [-7.97, 5.57, 18.52], [-4.43, 9.66, 19.2], [-6.2, 10.9, 19.77], [-4.43, 7.52, 19.89], [-9.74, 6.28, 20.45], [-6.2, 8.96, 21.14], [-7.97, 4.57, 21.46], [-4.41, 7.24, 22.11], [-9.71, 6.03, 22.74], [-4.43, 9.39, 22.83], [-6.17, 10.63, 23.35], [-6.18, 8.0, 24.03], [-7.89, 5.59, 24.32], [-4.46, 9.74, 24.99], [-6.21, 10.94, 25.62], [-4.47, 7.57, 25.77], [-9.67, 6.33, 25.93], [-6.06, 8.93, 26.89], [-4.43, 5.53, 7.03], [-4.43, 2.77, 7.26], [-6.2, 4.23, 7.87], [-0.89, 7.48, 8.21], [-6.2, 6.34, 8.76], [-2.66, 8.96, 9.35], [-4.43, 4.6, 9.7], [-0.89, 7.25, 10.43], [-6.2, 5.99, 10.96], [-4.43, 2.64, 11.05], [-6.2, 3.86, 11.65], [-2.66, 7.95, 12.31], [-4.43, 5.57, 12.63], [-4.43, 2.89, 13.32], [-6.2, 4.14, 13.88], [-0.89, 7.52, 14.0], [-6.2, 6.28, 14.57], [-2.66, 8.96, 15.26], [-4.43, 4.57, 15.57], [-0.89, 7.25, 16.26], [-6.2, 6.0, 16.82], [-4.43, 2.62, 16.95], [-6.2, 3.87, 17.51], [-2.66, 7.95, 18.2], [-4.43, 5.57, 18.52], [-4.43, 2.89, 19.2], [-6.2, 4.14, 19.77], [-0.89, 7.52, 19.89], [-6.2, 6.28, 20.45], [-2.66, 8.96, 21.14], [-4.43, 4.57, 21.46], [-0.91, 7.22, 22.12], [-6.18, 6.01, 22.74], [-4.42, 2.59, 22.86], [-6.18, 3.85, 23.38], [-2.68, 7.9, 24.11], [-4.37, 5.56, 24.38], [-4.52, 2.89, 25.04], [-6.25, 4.15, 25.67], [-1.1, 7.63, 26.06], [-6.12, 6.27, 26.21], [-2.93, 8.85, 26.56], [2.66, 5.53, 7.03], [-11.51, 9.54, 7.26], [0.89, 4.23, 7.87], [-11.51, 7.48, 8.21], [0.89, 6.34, 8.76], [0.89, 2.2, 9.35], [-11.52, 11.36, 9.7], [-11.52, 7.25, 10.43], [0.88, 5.99, 10.96], [-11.51, 9.4, 11.05], [0.89, 3.86, 11.65], [-13.29, 7.95, 12.31], [2.66, 5.57, 12.63], [-11.51, 9.66, 13.32], [0.89, 4.14, 13.88], [-11.51, 7.52, 14.0], [0.89, 6.28, 14.57], [0.89, 2.19, 15.26], [-11.51, 11.33, 15.57], [-11.51, 7.25, 16.26], [0.89, 6.0, 16.82], [-11.51, 9.39, 16.95], [0.89, 3.87, 17.51], [-13.29, 7.95, 18.2], [2.66, 5.57, 18.52], [-11.51, 9.66, 19.2], [0.89, 4.14, 19.77], [-11.51, 7.52, 19.89], [0.89, 6.28, 20.45], [0.89, 2.19, 21.14], [-11.51, 11.33, 21.46], [-11.5, 7.25, 22.12], [0.87, 6.01, 22.73], [-11.53, 9.42, 22.8], [0.83, 3.87, 23.37], [-13.28, 8.09, 23.87], [2.46, 5.56, 24.31], [-11.49, 9.7, 25.01], [0.86, 3.97, 25.66], [-11.47, 7.52, 25.63], [1.65, 5.75, 26.94], [-13.12, 8.68, 26.38], [-0.88, 5.53, 7.03], [-0.89, 2.77, 7.26], [-2.66, 4.23, 7.87], [-0.89, 0.72, 8.21], [-2.66, 6.34, 8.76], [-2.66, 2.2, 9.35], [-0.89, 4.6, 9.7], [-0.89, 0.49, 10.43], [-2.66, 5.99, 10.96], [-0.89, 2.64, 11.05], [-2.66, 3.86, 11.65], [0.89, 7.95, 12.31], [-0.89, 5.57, 12.63], [-0.89, 2.89, 13.32], [-2.66, 4.14, 13.88], [-0.89, 0.76, 14.0], [-2.66, 6.28, 14.57], [-2.66, 2.19, 15.26], [-0.89, 4.57, 15.57], [-0.89, 0.49, 16.26], [-2.66, 6.0, 16.82], [-0.89, 2.62, 16.95], [-2.66, 3.87, 17.51], [0.89, 7.95, 18.2], [-0.89, 5.57, 18.52], [-0.89, 2.89, 19.2], [-2.66, 4.14, 19.77], [-0.89, 0.76, 19.89], [-2.66, 6.28, 20.45], [-2.66, 2.19, 21.14], [-0.89, 4.57, 21.46], [-0.88, 0.46, 22.08], [-2.66, 5.99, 22.76], [-0.89, 2.59, 22.8], [-2.65, 3.86, 23.42], [-2.61, 1.26, 23.9], [-0.83, 5.63, 24.67], [-0.91, 2.9, 24.99], [-2.71, 3.89, 25.72], [-0.83, 0.77, 25.7], [-2.75, 6.04, 26.78], [-2.71, 1.72, 26.41], [-5.24, 7.97, 46.73], [-8.89, 9.44, 46.64], [-4.79, 5.85, 46.58], [-6.96, 10.41, 46.42], [-7.82, 9.61, 46.04], [-4.74, 7.0, 46.15], [-7.6, 8.92, 44.99], [-4.13, 7.21, 45.03], [-3.18, 4.75, 44.8], [-5.04, 9.69, 44.74], [-5.75, 3.42, 44.82], [-8.92, 5.65, 44.78], [-5.56, 2.84, 43.73], [-8.34, 5.88, 43.7], [-8.44, 7.0, 43.16], [-2.97, 9.06, 43.13], [-7.68, 4.99, 43.13], [-4.42, 2.81, 43.23], [-2.67, 6.22, 42.68], [-5.88, 8.39, 42.57], [-6.68, 10.41, 42.6], [-4.75, 5.62, 42.66], [-6.66, 9.26, 42.11], [-3.78, 6.18, 42.11], [-7.42, 8.97, 41.17], [-3.91, 6.72, 40.99], [-6.82, 6.42, 40.95], [-1.51, 8.11, 40.95], [-6.21, 3.87, 40.74], [-9.73, 6.12, 40.92], [-6.93, 3.56, 39.75], [-9.79, 6.55, 39.75], [-3.46, 9.15, 39.34], [-8.8, 7.12, 39.22], [-10.86, 6.4, 39.1], [-7.59, 4.43, 39.16], [-5.84, 7.81, 38.87], [-9.08, 9.78, 38.94], [-5.25, 5.77, 38.68], [-7.03, 10.5, 38.82], [-8.02, 9.92, 38.29], [-5.18, 6.94, 38.27], [-7.95, 9.49, 37.11], [-4.45, 7.24, 37.29], [-3.28, 4.73, 37.08], [-5.05, 9.8, 37.08], [-5.69, 3.34, 37.05], [-9.21, 5.59, 36.87], [-5.62, 2.91, 35.88], [-8.48, 5.9, 35.88], [-8.42, 7.08, 35.48], [-3.08, 9.11, 35.35], [-7.81, 5.03, 35.28], [-4.56, 3.06, 35.22], [-2.78, 6.43, 35.07], [-6.05, 8.42, 35.01], [-6.64, 10.46, 34.81], [-4.85, 5.72, 34.94], [-6.7, 9.29, 34.41], [-3.85, 6.29, 34.42], [-7.42, 8.97, 33.43], [-3.91, 6.72, 33.25], [-6.82, 6.42, 33.21], [-1.51, 8.11, 33.21], [-6.25, 3.85, 32.87], [-9.59, 5.87, 33.0], [-6.97, 3.54, 31.91], [-9.74, 6.5, 31.94], [-3.5, 9.11, 31.53], [-8.78, 7.15, 31.44], [-10.85, 6.5, 31.36], [-7.64, 4.42, 31.32], [-5.98, 7.61, 30.85], [-9.11, 10.05, 30.96], [-5.04, 5.67, 30.84], [-7.0, 10.49, 31.07], [-7.96, 9.99, 30.47], [-5.19, 6.78, 30.34], [-7.79, 9.43, 29.35], [-4.53, 7.11, 29.29], [-2.95, 4.98, 29.41], [-5.12, 9.62, 29.4], [-6.0, 3.46, 29.1], [-9.33, 5.38, 29.09], [-5.11, 2.94, 28.4], [-8.48, 5.64, 28.22], [-8.05, 6.8, 28.11], [-1.32, 8.5, 28.41], [-8.07, 4.71, 27.46], [-4.44, 3.74, 27.61], [1.85, 4.59, 46.73], [-1.8, 6.06, 46.64], [-11.88, 9.23, 46.58], [0.13, 7.03, 46.42], [-0.73, 6.23, 46.04], [-11.82, 10.38, 46.15], [-0.52, 5.54, 44.99], [-11.22, 10.59, 45.03], [-10.26, 8.13, 44.8], [2.05, 6.31, 44.74], [-12.84, 6.8, 44.82], [-1.84, 2.27, 44.78], [-12.65, 6.22, 43.73], [-1.26, 2.5, 43.7], [-1.36, 3.62, 43.16], [-10.05, 12.44, 43.13], [-0.6, 1.61, 43.13], [-11.5, 6.19, 43.23], [-9.75, 9.6, 42.68], [1.2, 5.01, 42.57], [0.4, 7.03, 42.6], [-11.83, 9.0, 42.66], [0.43, 5.88, 42.11], [-10.86, 9.56, 42.11], [-0.34, 5.59, 41.17], [-11.0, 10.1, 40.99], [0.26, 3.04, 40.95], [-8.59, 11.49, 40.95], [-13.29, 7.25, 40.74], [-2.64, 2.74, 40.92], [-14.02, 6.94, 39.75], [-2.71, 3.17, 39.75], [-10.54, 12.53, 39.34], [-1.71, 3.74, 39.22], [-3.77, 3.02, 39.1], [-0.51, 1.05, 39.16], [1.25, 4.43, 38.87], [-2.0, 6.4, 38.94], [-12.34, 9.15, 38.68], [0.05, 7.12, 38.82], [-0.93, 6.54, 38.29], [-12.27, 10.32, 38.27], [-0.86, 6.11, 37.11], [-11.53, 10.62, 37.29], [-10.37, 8.11, 37.08], [2.03, 6.42, 37.08], [-12.77, 6.72, 37.05], [-2.12, 2.21, 36.87], [-12.71, 6.29, 35.88], [-1.39, 2.52, 35.88], [-1.33, 3.7, 35.48], [-10.16, 12.49, 35.35], [-0.73, 1.65, 35.28], [-11.64, 6.45, 35.22], [-9.86, 9.82, 35.07], [1.04, 5.04, 35.01], [0.45, 7.08, 34.81], [-11.94, 9.1, 34.94], [0.38, 5.91, 34.41], [-10.93, 9.67, 34.42], [-0.34, 5.59, 33.43], [-11.0, 10.1, 33.25], [0.26, 3.04, 33.21], [-8.59, 11.49, 33.21], [-13.32, 7.21, 32.88], [-2.52, 2.52, 32.98], [-13.93, 6.95, 31.83], [-2.69, 3.21, 31.96], [-10.29, 12.57, 31.31], [-1.73, 3.91, 31.52], [-3.79, 3.23, 31.37], [-0.48, 1.05, 31.29], [1.2, 4.15, 30.93], [-1.86, 6.8, 30.91], [-12.13, 8.91, 30.85], [0.27, 7.11, 31.05], [-0.71, 6.64, 30.46], [-12.29, 10.03, 30.35], [-0.55, 5.98, 29.39], [-11.74, 10.31, 29.25], [-10.08, 8.13, 29.36], [2.11, 6.16, 29.39], [-11.91, 6.71, 28.29], [-2.23, 2.46, 29.22], [-8.74, 12.35, 27.91], [-1.34, 2.51, 28.38], [-1.15, 3.6, 27.73], [-9.89, 11.93, 28.15], [-0.64, 1.51, 28.14], [-7.98, 11.63, 27.2]], "relaxed_positions_A": [[-11.51, 5.53, 7.03], [-7.97, 9.54, 7.26], [-9.74, 10.99, 7.87], [-7.97, 7.48, 8.21], [-13.29, 6.34, 8.76], [-9.74, 8.96, 9.35], [-7.97, 11.36, 9.7], [-7.97, 7.25, 10.43], [-9.74, 12.75, 10.96], [-7.97, 9.4, 11.05], [-9.74, 10.62, 11.65], [-9.74, 7.95, 12.31], [-11.51, 5.57, 12.63], [-7.97, 9.66, 13.32], [-9.74, 10.9, 13.88], [-7.97, 7.52, 14.0], [-9.74, 13.04, 14.57], [-9.74, 8.96, 15.26], [-7.97, 11.33, 15.57], [-7.97, 7.25, 16.26], [-9.74, 12.77, 16.82], [-7.97, 9.39, 16.95], [-9.74, 10.63, 17.51], [-9.74, 7.95, 18.2], [-11.51, 5.57, 18.52], [-7.97, 9.66, 19.2], [-9.74, 10.9, 19.77], [-7.97, 7.52, 19.89], [-9.74, 13.04, 20.45], [-9.74, 8.96, 21.14], [-7.97, 11.33, 21.46], [-7.95, 7.26, 22.13], [-9.73, 12.78, 22.71], [-7.97, 9.4, 22.82], [-9.73, 10.65, 23.37], [-9.7, 8.05, 24.03], [-11.47, 5.55, 24.33], [-7.93, 9.68, 25.08], [-9.73, 10.82, 25.6], [-7.9, 7.56, 25.82], [-9.78, 12.97, 26.06], [-9.83, 8.81, 26.92], [-7.97, 5.53, 7.03], [-4.43, 9.54, 7.26], [-6.2, 10.99, 7.87], [-4.43, 7.48, 8.21], [-9.74, 6.34, 8.76], [-6.2, 8.96, 9.35], [-7.97, 4.6, 9.7], [-4.43, 7.25, 10.43], [-9.74, 5.99, 10.96], [-4.43, 9.4, 11.05], [-6.2, 10.62, 11.65], [-6.2, 7.95, 12.31], [-7.97, 5.57, 12.63], [-4.43, 9.66, 13.32], [-6.2, 10.9, 13.88], [-4.43, 7.52, 14.0], [-9.74, 6.28, 14.57], [-6.2, 8.96, 15.26], [-7.97, 4.57, 15.57], [-4.43, 7.25, 16.26], [-9.74, 6.0, 16.82], [-4.43, 9.39, 16.95], [-6.2, 10.63, 17.51], [-6.2, 7.95, 18.2], [-7.97, 5.57, 18.52], [-4.43, 9.66, 19.2], [-6.2, 10.9, 19.77], [-4.43, 7.52, 19.89], [-9.74, 6.28, 20.45], [-6.2, 8.96, 21.14], [-7.97, 4.57, 21.46], [-4.42, 7.25, 22.17], [-9.73, 6.04, 22.71], [-4.44, 9.42, 22.81], [-6.2, 10.66, 23.37], [-6.19, 7.98, 24.07], [-7.92, 5.59, 24.4], [-4.48, 9.74, 25.02], [-6.22, 10.96, 25.61], [-4.46, 7.57, 25.73], [-9.69, 6.33, 26.13], [-6.04, 8.94, 26.97], [-4.43, 5.53, 7.03], [-4.43, 2.77, 7.26], [-6.2, 4.23, 7.87], [-0.89, 7.48, 8.21], [-6.2, 6.34, 8.76], [-2.66, 8.96, 9.35], [-4.43, 4.6, 9.7], [-0.89, 7.25, 10.43], [-6.2, 5.99, 10.96], [-4.43, 2.64, 11.05], [-6.2, 3.86, 11.65], [-2.66, 7.95, 12.31], [-4.43, 5.57, 12.63], [-4.43, 2.89, 13.32], [-6.2, 4.14, 13.88], [-0.89, 7.52, 14.0], [-6.2, 6.28, 14.57], [-2.66, 8.96, 15.26], [-4.43, 4.57, 15.57], [-0.89, 7.25, 16.26], [-6.2, 6.0, 16.82], [-4.43, 2.62, 16.95], [-6.2, 3.87, 17.51], [-2.66, 7.95, 18.2], [-4.43, 5.57, 18.52], [-4.43, 2.89, 19.2], [-6.2, 4.14, 19.77], [-0.89, 7.52, 19.89], [-6.2, 6.28, 20.45], [-2.66, 8.96, 21.14], [-4.43, 4.57, 21.46], [-0.91, 7.23, 22.16], [-6.2, 6.01, 22.72], [-4.43, 2.6, 22.85], [-6.19, 3.86, 23.4], [-2.65, 7.87, 24.16], [-4.34, 5.54, 24.46], [-4.52, 2.88, 25.08], [-6.25, 4.15, 25.67], [-1.03, 7.61, 26.03], [-6.1, 6.26, 26.28], [-2.97, 8.85, 26.71], [2.66, 5.53, 7.03], [-11.51, 9.54, 7.26], [0.89, 4.23, 7.87], [-11.51, 7.48, 8.21], [0.89, 6.34, 8.76], [0.89, 2.2, 9.35], [-11.52, 11.36, 9.7], [-11.52, 7.25, 10.43], [0.88, 5.99, 10.96], [-11.51, 9.4, 11.05], [0.89, 3.86, 11.65], [-13.29, 7.95, 12.31], [2.66, 5.57, 12.63], [-11.51, 9.66, 13.32], [0.89, 4.14, 13.88], [-11.51, 7.52, 14.0], [0.89, 6.28, 14.57], [0.89, 2.19, 15.26], [-11.51, 11.33, 15.57], [-11.51, 7.25, 16.26], [0.89, 6.0, 16.82], [-11.51, 9.39, 16.95], [0.89, 3.87, 17.51], [-13.29, 7.95, 18.2], [2.66, 5.57, 18.52], [-11.51, 9.66, 19.2], [0.89, 4.14, 19.77], [-11.51, 7.52, 19.89], [0.89, 6.28, 20.45], [0.89, 2.19, 21.14], [-11.51, 11.33, 21.46], [-11.5, 7.26, 22.14], [0.89, 6.03, 22.71], [-11.52, 9.41, 22.78], [0.85, 3.89, 23.36], [-13.28, 8.01, 23.96], [2.53, 5.58, 24.37], [-11.47, 9.72, 24.99], [0.89, 4.03, 25.61], [-11.5, 7.54, 25.68], [1.46, 5.84, 26.99], [-13.07, 8.81, 26.49], [-0.88, 5.53, 7.03], [-0.89, 2.77, 7.26], [-2.66, 4.23, 7.87], [-0.89, 0.72, 8.21], [-2.66, 6.34, 8.76], [-2.66, 2.2, 9.35], [-0.89, 4.6, 9.7], [-0.89, 0.49, 10.43], [-2.66, 5.99, 10.96], [-0.89, 2.64, 11.05], [-2.66, 3.86, 11.65], [0.89, 7.95, 12.31], [-0.89, 5.57, 12.63], [-0.89, 2.89, 13.32], [-2.66, 4.14, 13.88], [-0.89, 0.76, 14.0], [-2.66, 6.28, 14.57], [-2.66, 2.19, 15.26], [-0.89, 4.57, 15.57], [-0.89, 0.49, 16.26], [-2.66, 6.0, 16.82], [-0.89, 2.62, 16.95], [-2.66, 3.87, 17.51], [0.89, 7.95, 18.2], [-0.89, 5.57, 18.52], [-0.89, 2.89, 19.2], [-2.66, 4.14, 19.77], [-0.89, 0.76, 19.89], [-2.66, 6.28, 20.45], [-2.66, 2.19, 21.14], [-0.89, 4.57, 21.46], [-0.88, 0.47, 22.12], [-2.66, 5.99, 22.73], [-0.89, 2.6, 22.79], [-2.64, 3.86, 23.41], [-2.65, 1.22, 23.99], [-0.84, 5.6, 24.74], [-0.89, 2.92, 25.01], [-2.69, 3.92, 25.67], [-0.81, 0.8, 25.72], [-2.75, 5.98, 26.9], [-2.68, 1.81, 26.49], [-5.23, 7.92, 46.67], [-8.89, 9.39, 46.58], [-4.79, 5.8, 46.52], [-6.95, 10.37, 46.36], [-7.81, 9.56, 45.98], [-4.73, 6.95, 46.09], [-7.6, 8.87, 44.93], [-4.13, 7.17, 44.97], [-3.17, 4.71, 44.73], [-5.04, 9.65, 44.68], [-5.75, 3.37, 44.76], [-8.92, 5.6, 44.72], [-5.56, 2.79, 43.67], [-8.34, 5.84, 43.64], [-8.44, 6.96, 43.1], [-2.96, 9.01, 43.07], [-7.68, 4.94, 43.07], [-4.41, 2.76, 43.17], [-2.66, 6.17, 42.62], [-5.88, 8.35, 42.51], [-6.68, 10.36, 42.54], [-4.74, 5.57, 42.6], [-6.66, 9.22, 42.05], [-3.77, 6.14, 42.05], [-7.42, 8.93, 41.11], [-3.91, 6.67, 40.93], [-6.82, 6.38, 40.89], [-1.5, 8.06, 40.89], [-6.2, 3.82, 40.68], [-9.72, 6.07, 40.86], [-6.93, 3.51, 39.69], [-9.79, 6.5, 39.68], [-3.45, 9.1, 39.28], [-8.8, 7.07, 39.16], [-10.86, 6.36, 39.04], [-7.59, 4.39, 39.1], [-5.83, 7.76, 38.81], [-9.08, 9.73, 38.88], [-5.25, 5.72, 38.62], [-7.03, 10.45, 38.76], [-8.01, 9.88, 38.23], [-5.18, 6.89, 38.21], [-7.95, 9.45, 37.05], [-4.44, 7.19, 37.23], [-3.28, 4.68, 37.02], [-5.05, 9.76, 37.02], [-5.68, 3.29, 36.99], [-9.2, 5.54, 36.81], [-5.62, 2.86, 35.82], [-8.47, 5.86, 35.82], [-8.41, 7.03, 35.41], [-3.07, 9.06, 35.29], [-7.81, 4.98, 35.22], [-4.55, 3.02, 35.16], [-2.77, 6.39, 35.01], [-6.05, 8.37, 34.95], [-6.63, 10.41, 34.75], [-4.85, 5.67, 34.88], [-6.7, 9.24, 34.35], [-3.84, 6.24, 34.36], [-7.42, 8.93, 33.37], [-3.91, 6.67, 33.19], [-6.82, 6.38, 33.15], [-1.5, 8.06, 33.15], [-6.24, 3.81, 32.92], [-9.61, 5.85, 33.02], [-7.01, 3.49, 31.98], [-9.78, 6.5, 31.96], [-3.56, 9.05, 31.64], [-8.82, 7.14, 31.47], [-10.89, 6.5, 31.39], [-7.68, 4.37, 31.39], [-5.98, 7.59, 30.9], [-9.1, 9.99, 31.01], [-5.1, 5.61, 30.86], [-6.99, 10.48, 31.1], [-7.95, 9.93, 30.51], [-5.22, 6.75, 30.38], [-7.76, 9.33, 29.43], [-4.57, 7.06, 29.34], [-2.97, 4.96, 29.31], [-5.1, 9.57, 29.27], [-6.05, 3.21, 29.24], [-9.28, 5.37, 29.17], [-5.14, 2.82, 28.5], [-8.45, 5.64, 28.28], [-8.04, 6.81, 28.16], [-1.23, 8.41, 28.44], [-8.04, 4.71, 27.53], [-4.56, 3.7, 27.75], [1.85, 4.54, 46.67], [-1.8, 6.01, 46.58], [-11.87, 9.18, 46.52], [0.13, 6.99, 46.36], [-0.73, 6.18, 45.98], [-11.82, 10.33, 46.09], [-0.51, 5.49, 44.93], [-11.21, 10.55, 44.97], [-10.26, 8.09, 44.73], [2.05, 6.26, 44.68], [-12.83, 6.76, 44.76], [-1.84, 2.22, 44.72], [-12.64, 6.18, 43.67], [-1.25, 2.46, 43.64], [-1.35, 3.58, 43.1], [-10.05, 12.39, 43.07], [-0.59, 1.56, 43.07], [-11.5, 6.15, 43.17], [-9.75, 9.55, 42.62], [1.21, 4.97, 42.51], [0.41, 6.98, 42.54], [-11.83, 8.95, 42.6], [0.43, 5.84, 42.05], [-10.86, 9.52, 42.05], [-0.33, 5.54, 41.11], [-10.99, 10.05, 40.93], [0.27, 2.99, 40.89], [-8.59, 11.45, 40.89], [-13.29, 7.21, 40.68], [-2.64, 2.69, 40.86], [-14.01, 6.9, 39.69], [-2.7, 3.12, 39.68], [-10.54, 12.49, 39.28], [-1.71, 3.69, 39.16], [-3.77, 2.98, 39.04], [-0.5, 1.01, 39.1], [1.25, 4.38, 38.81], [-1.99, 6.35, 38.88], [-12.33, 9.1, 38.62], [0.06, 7.07, 38.76], [-0.93, 6.5, 38.23], [-12.26, 10.27, 38.21], [-0.86, 6.06, 37.05], [-11.53, 10.58, 37.23], [-10.36, 8.06, 37.02], [2.04, 6.38, 37.02], [-12.77, 6.67, 36.99], [-2.12, 2.16, 36.81], [-12.7, 6.24, 35.82], [-1.39, 2.47, 35.82], [-1.33, 3.65, 35.41], [-10.16, 12.44, 35.29], [-0.72, 1.6, 35.22], [-11.64, 6.4, 35.16], [-9.86, 9.77, 35.01], [1.04, 4.99, 34.95], [0.45, 7.03, 34.75], [-11.93, 9.05, 34.88], [0.39, 5.86, 34.35], [-10.93, 9.62, 34.36], [-0.33, 5.54, 33.37], [-10.99, 10.05, 33.19], [0.27, 2.99, 33.15], [-8.59, 11.45, 33.15], [-13.32, 7.18, 32.93], [-2.53, 2.47, 33.01], [-14.0, 6.9, 31.92], [-2.71, 3.19, 32.0], [-10.41, 12.5, 31.44], [-1.77, 3.9, 31.56], [-3.82, 3.19, 31.43], [-0.53, 1.02, 31.37], [1.18, 4.17, 30.98], [-1.9, 6.74, 30.94], [-12.21, 8.91, 30.89], [0.22, 7.11, 31.09], [-0.74, 6.59, 30.5], [-12.33, 10.04, 30.39], [-0.55, 5.9, 29.46], [-11.77, 10.31, 29.3], [-10.1, 8.14, 29.29], [2.1, 6.17, 29.35], [-11.78, 6.63, 28.24], [-2.21, 2.42, 29.3], [-8.66, 12.23, 28.07], [-1.33, 2.49, 28.42], [-1.16, 3.58, 27.81], [-9.72, 11.86, 28.6], [-0.63, 1.5, 28.17], [-8.04, 11.43, 27.33]], "largest_force_eV_per_A": 0.214}, "notes_on_the_results": {"warnings": ["The joined cell has rearranged, moving an atom of O in SrN₂O₆ by 2.2 Å, and another search could end elsewhere.", "In the joined cell, through much of the slab of SrN₂O₆, some distances between neighbours have changed by about 0.3 Å beyond any strain, so it may no longer have the structure that is named."]}, "run_times": ["structure search with the learned potential PET-MAD and D3 (390 atoms): 2,220 s on 16 vCPUs (AMD EPYC).", "r²SCAN+rVV10 potentials and edges of a bulk crystal in our DFT code, 2 runs (12 to 36 atoms): 4 to 6 s each on 16 vCPUs (AMD EPYC).", "HSE06 band edges of a bulk crystal in our DFT code (12 atoms): 5 s on 16 vCPUs (AMD EPYC).", "HSE06 band edges of a bulk crystal in our DFT code (36 atoms): 16 s on 60 vCPUs (AMD EPYC).", "r²SCAN+rVV10 relaxation of a slab in our DFT code, 3 runs (180 to 390 atoms): 130 to 3,644 s each on 16 vCPUs (AMD EPYC).", "r²SCAN+rVV10 single point of a slab in our DFT code (390 atoms): 467 s on 60 vCPUs (Intel Xeon).", "r²SCAN+rVV10 single point of a slab in our DFT code, 2 runs (180 to 210 atoms): 116 to 170 s each on 16 vCPUs (AMD EPYC)."]}